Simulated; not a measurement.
{"series": "Nb clusters on Ag(111)", "what_changes": "the number of atoms", "about": "These values are gathered from the members' own records, and the series may have further members that aren't given here. A pair of members is compared in the methods that have both. The methods disagree on it if two put it in opposite orders, each by more than any stated margin, and it's otherwise too close to tell if one is within that margin. Signs are counted likewise. A percentage is null where the mean size is within the margin. Agreement between methods doesn't show that they're right.", "quantities": [{"quantity": "binding of the last atom, against a lone adatom, in eV", "methods_and_checks": ["Slab DFT in our DFT code, on the lowest flat and heaped clusters that a search with learned potentials and DFT found. Each semilocal method relaxed those, and any hybrid's or VASP's values are single points. A positive binding is a gain. One that breaks or much stretches a bond of the slab counts as reacted, and is used only where no other was found, or where most clusters react. A cluster is heaped if an atom sits on top of others, or stands over 1.2 Å above one and clearly further from the slab, so an upright one counts. Any other is called flat, and can be tilted, puckered or even three-dimensional. Either may be a saddle. This method missed our own marks against measurements. In r²SCAN+rVV10, dimers' binding on metals had a median error of 47% (0.09 eV; always guessing the measured median gives 34%), too strong in 6 of 14, with the right sign in 10 of 11 changes over 0.1 eV. Lone atoms' binding, nearly all on metals, had a median error of 26% (0.53 eV; always guessing the measured median gives 15%), too strong in 21 of 26, with the right sign in 48 of 62 changes over 0.1 eV. Whether the flat cluster of six is the lower gave the observed wetting in 50 of 59 pairs, and wrongly said 'wets' in 9 and 'does not wet' in 0, while guessing that metals alone are wetted gets 50. No nitride, silica or passivated face was among these. The search can miss a form's lowest cluster, and the slab, its mesh or a sheet's cell can be too small. A search of twice the effort from another seed, on 25 random pairs whose surface mostly stays intact, ended over 0.1 eV lower for 8 of 129 structures and as much higher for 1 (by at most 1.2 eV, or 11% of that one's binding against free atoms). It found 6 forms that the first hadn't, and missed 3. With a denser mesh (and a metal one layer thicker) or a wider sheet, the binding per atom of 12 clusters of four against free atoms moved by at most 0.09 eV (2%). Heaped less flat moved by at most 0.11 eV (10% of its mean size), but for one case whose new search missed the lowest heap, by 2.0 eV."], "members": [{"member": "2 atoms", "note": "Its own record lists doubts.", "r²SCAN+rVV10": 2.86, "RPBE": 3.2, "PBEsol": 3.71}, {"member": "3 atoms", "note": "Its own record lists doubts.", "r²SCAN+rVV10": 2.58, "RPBE": 2.76, "PBEsol": 3.06}, {"member": "4 atoms", "note": "Its own record lists doubts.", "r²SCAN+rVV10": 3.04, "RPBE": 3.09, "PBEsol": 3.5}, {"member": "5 atoms", "note": "Its own record lists doubts.", "r²SCAN+rVV10": 2.52, "RPBE": 2.89, "PBEsol": 2.87}, {"member": "6 atoms", "note": "Its own record lists doubts.", "r²SCAN+rVV10": 2.72, "RPBE": 2.49, "PBEsol": 3.22}], "agreement": {"margin": 0.05, "all methods": {"on_each_member's_sign": {"agree": 5, "disagree": 0}, "on_each_pair's_order": {"agree": 6, "disagree": 4}}, "RPBE against r²SCAN+rVV10": {"on_each_member's_sign": {"agree": 5, "disagree": 0}, "on_each_pair's_order": {"agree": 6, "disagree": 4}, "mean_difference": 0.142, "mean_absolute_difference_as_percent_of_the_mean_size": 8.5, "mean_absolute_difference_in_changes_between_members_as_percent_of_their_mean_size": 112.9}, "PBEsol against r²SCAN+rVV10": {"on_each_member's_sign": {"agree": 5, "disagree": 0}, "on_each_pair's_order": {"agree": 9, "disagree": 1}, "mean_difference": 0.528, "mean_absolute_difference_as_percent_of_the_mean_size": 19.2, "mean_absolute_difference_in_changes_between_members_as_percent_of_their_mean_size": 78.8}}}, {"quantity": "energy per atom over the bulk metal, in eV", "methods_and_checks": ["Slab DFT in our DFT code, on the lowest flat and heaped clusters that a search with learned potentials and DFT found. Each semilocal method relaxed those, and any hybrid's or VASP's values are single points. A positive binding is a gain. One that breaks or much stretches a bond of the slab counts as reacted, and is used only where no other was found, or where most clusters react. A cluster is heaped if an atom sits on top of others, or stands over 1.2 Å above one and clearly further from the slab, so an upright one counts. Any other is called flat, and can be tilted, puckered or even three-dimensional. Either may be a saddle. This method missed our own marks against measurements. In r²SCAN+rVV10, dimers' binding on metals had a median error of 47% (0.09 eV; always guessing the measured median gives 34%), too strong in 6 of 14, with the right sign in 10 of 11 changes over 0.1 eV. Lone atoms' binding, nearly all on metals, had a median error of 26% (0.53 eV; always guessing the measured median gives 15%), too strong in 21 of 26, with the right sign in 48 of 62 changes over 0.1 eV. Whether the flat cluster of six is the lower gave the observed wetting in 50 of 59 pairs, and wrongly said 'wets' in 9 and 'does not wet' in 0, while guessing that metals alone are wetted gets 50. No nitride, silica or passivated face was among these. The search can miss a form's lowest cluster, and the slab, its mesh or a sheet's cell can be too small. A search of twice the effort from another seed, on 25 random pairs whose surface mostly stays intact, ended over 0.1 eV lower for 8 of 129 structures and as much higher for 1 (by at most 1.2 eV, or 11% of that one's binding against free atoms). It found 6 forms that the first hadn't, and missed 3. With a denser mesh (and a metal one layer thicker) or a wider sheet, the binding per atom of 12 clusters of four against free atoms moved by at most 0.09 eV (2%). Heaped less flat moved by at most 0.11 eV (10% of its mean size), but for one case whose new search missed the lowest heap, by 2.0 eV."], "members": [{"member": "2 atoms", "note": "Its own record lists doubts.", "r²SCAN+rVV10": 2.77, "RPBE": 2.64, "PBEsol": 2.76}, {"member": "3 atoms", "note": "Its own record lists doubts.", "r²SCAN+rVV10": 2.39, "RPBE": 2.25, "PBEsol": 2.36}, {"member": "4 atoms", "note": "Its own record lists doubts.", "r²SCAN+rVV10": 2.08, "RPBE": 1.97, "PBEsol": 2.04}, {"member": "5 atoms", "note": "Its own record lists doubts.", "r²SCAN+rVV10": 2.0, "RPBE": 1.85, "PBEsol": 1.98}, {"member": "6 atoms", "note": "Its own record lists doubts.", "r²SCAN+rVV10": 1.91, "RPBE": 1.83, "PBEsol": 1.88}], "agreement": {"margin": 0.04, "all methods": {"on_each_member's_sign": {"agree": 5, "disagree": 0}, "on_each_pair's_order": {"agree": 9, "disagree": 0, "too_close_to_tell": 1}}, "RPBE against r²SCAN+rVV10": {"on_each_member's_sign": {"agree": 5, "disagree": 0}, "on_each_pair's_order": {"agree": 9, "disagree": 0, "too_close_to_tell": 1}, "mean_difference": -0.122, "mean_absolute_difference_as_percent_of_the_mean_size": 5.5, "mean_absolute_difference_in_changes_between_members_as_percent_of_their_mean_size": 8.1}, "PBEsol against r²SCAN+rVV10": {"on_each_member's_sign": {"agree": 5, "disagree": 0}, "on_each_pair's_order": {"agree": 10, "disagree": 0}, "mean_difference": -0.026, "mean_absolute_difference_as_percent_of_the_mean_size": 1.2, "mean_absolute_difference_in_changes_between_members_as_percent_of_their_mean_size": 3.3}}}, {"quantity": "heaped less flat, for the whole cluster (positive if flat is lower), in eV", "methods_and_checks": ["Slab DFT in our DFT code, on the lowest flat and heaped clusters that a search with learned potentials and DFT found. Each semilocal method relaxed those, and any hybrid's or VASP's values are single points. A positive binding is a gain. One that breaks or much stretches a bond of the slab counts as reacted, and is used only where no other was found, or where most clusters react. A cluster is heaped if an atom sits on top of others, or stands over 1.2 Å above one and clearly further from the slab, so an upright one counts. Any other is called flat, and can be tilted, puckered or even three-dimensional. Either may be a saddle. This method missed our own marks against measurements. In r²SCAN+rVV10, dimers' binding on metals had a median error of 47% (0.09 eV; always guessing the measured median gives 34%), too strong in 6 of 14, with the right sign in 10 of 11 changes over 0.1 eV. Lone atoms' binding, nearly all on metals, had a median error of 26% (0.53 eV; always guessing the measured median gives 15%), too strong in 21 of 26, with the right sign in 48 of 62 changes over 0.1 eV. Whether the flat cluster of six is the lower gave the observed wetting in 50 of 59 pairs, and wrongly said 'wets' in 9 and 'does not wet' in 0, while guessing that metals alone are wetted gets 50. No nitride, silica or passivated face was among these. The search can miss a form's lowest cluster, and the slab, its mesh or a sheet's cell can be too small. A search of twice the effort from another seed, on 25 random pairs whose surface mostly stays intact, ended over 0.1 eV lower for 8 of 129 structures and as much higher for 1 (by at most 1.2 eV, or 11% of that one's binding against free atoms). It found 6 forms that the first hadn't, and missed 3. With a denser mesh (and a metal one layer thicker) or a wider sheet, the binding per atom of 12 clusters of four against free atoms moved by at most 0.09 eV (2%). Heaped less flat moved by at most 0.11 eV (10% of its mean size), but for one case whose new search missed the lowest heap, by 2.0 eV."], "members": [{"member": "4 atoms", "note": "Its own record lists doubts.", "r²SCAN+rVV10": 0.89, "RPBE": 0.49, "PBEsol": 0.97}, {"member": "5 atoms", "note": "Its own record lists doubts.", "r²SCAN+rVV10": -0.07, "RPBE": -0.36, "PBEsol": 0.02}, {"member": "6 atoms", "note": "Its own record lists doubts.", "r²SCAN+rVV10": 0.27, "RPBE": 0.04, "PBEsol": 0.41}], "agreement": {"margin": 0.05, "all methods": {"on_each_member's_sign": {"agree": 1, "disagree": 0, "too_close_to_tell": 2}, "on_each_pair's_order": {"agree": 3, "disagree": 0}}, "RPBE against r²SCAN+rVV10": {"on_each_member's_sign": {"agree": 2, "disagree": 0, "too_close_to_tell": 1}, "on_each_pair's_order": {"agree": 3, "disagree": 0}, "mean_difference": -0.307, "mean_absolute_difference_as_percent_of_the_mean_size": 74.8, "mean_absolute_difference_in_changes_between_members_as_percent_of_their_mean_size": 17.7}, "PBEsol against r²SCAN+rVV10": {"on_each_member's_sign": {"agree": 2, "disagree": 0, "too_close_to_tell": 1}, "on_each_pair's_order": {"agree": 3, "disagree": 0}, "mean_difference": 0.103, "mean_absolute_difference_as_percent_of_the_mean_size": 25.2, "mean_absolute_difference_in_changes_between_members_as_percent_of_their_mean_size": 6.2}}}]}